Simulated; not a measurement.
{"material": "Pm-3m YPt₃(100) on P4/nmm NdOCl(001)", "family": "metals on semiconductors and insulators", "design": {"substrate": "NdOCl", "film": "YPt3", "fit": 1}, "method": "One abrupt interface between two stoichiometric slabs in vacuum, at 0 K, with the film strained to the substrate. Indices are on the axes of each space group's standard setting. Each crystal was relaxed beforehand in r²SCAN+rVV10 in VASP. The learned potential PET-MAD ranked its faces and endings, and with D3 chose the arrangement, and but for magnetic metals and some other magnets set the film's thinning and inner displacements and each slab's far face, which DFT holds as they are. r²SCAN+rVV10 in our DFT code (PAW, 480 eV, dipole correction) relaxed up to 6 Å on each side of the interface, and the same atoms of each slab alone, for up to three pairs of endings. The values are those of the pair with the highest work of separation less the cost of its two cuts, which is the potential's less what the bare slabs gain in DFT. Band edges are those of the unstrained bulk crystals in HSE06, plus any spin–orbit shift from r²SCAN in VASP, lined up by the atoms' potentials in each slab's middle, and followed to the interface along any field there.", "check_against_measurements": {"summary": "The barriers were compared with published measurements on 249 pairs, whatever face was measured and with a pair's two barriers related by its measured gap, and were 0.45 eV off for electrons and 0.53 for holes (root mean square), with the largest misses on wide gaps. Their differences between two substrates under one metal beat predicting none, though for electrons only narrowly without the gaps of over 5 eV, but those between two metals on one substrate didn't: they were 0.44 eV off against 0.38, though 70% of those measured at 0.2 eV or more had the right sign. The works were compared with those of 62 pairs, mostly from liquid drops on ceramics or glass and then raised by 28% (the median by which the solid metals' calculated surface energies exceed their liquids' measured surface tensions), and were 0.76 J/m² too high on average, most of all on nitrides, SiC and diamond, and their differences were worse than predicting none (1.04 against 0.54 J/m²). The dipole is unchecked. Where two metals' barriers were calculated to differ by 0.65 eV or more, the measured difference was typically a third of that, so a ranking of metals is the calculation's, and may not hold in real contacts. The 25 electron barriers that were calculated at 0.6 eV or less, with 1.5 eV or more for holes, were 0.5 eV too low on average. About a fifth of the library was added after this comparison: most of its magnets, ordered alloys and semimetals, every crystal of over 24 atoms, and those with Pr, Nd or a noble gas. Eleven electron barriers with those metals, seven of them Cr's, were then 0.77 eV off, or 0.43 without Cr on BN, which was 2.2 eV too low. Three more were stopped unfinished.", "properties": {"electron barrier": {"bar": "missed, with an error in a change of substrate of 0.63 eV, against a bar of 0.40 and 1.31 for predicting no change", "least_change_taken_as_resolved": "0.65 eV"}, "hole barrier": {"bar": "missed, with an error in a change of substrate of 0.80 eV, against a bar of 0.40 and 1.71 for predicting no change", "least_change_taken_as_resolved": "0.8 eV"}}, "failed": {"a barrier's change between two metals on one substrate": "an error of 0.44 eV, against a bar of 0.40 and 0.38 for predicting no change", "work of separation": "an error in a change of 1.04 J/m², against a bar of 0.45 and 0.54 for predicting no change"}}, "known_limit": "Against measurements of liquid metals on crystals with a gap, this method's works of separation did worse than predicting no change. They are those of ideal, clean faces, and can be many times the measured ones, above all on diamond, SiC and nitrides.", "warnings": ["The 4f electrons of Nd are held in the core, as for a trivalent atom, by pslibrary's PAW files with an added f projector that was set by agreement with VASP.", "In real NdOCl, 4f levels can lie inside this gap, which may then be narrower by half an eV or more, and neither code has them.", "Nothing tests how far the two crystals would react in time, or whether this interface could be grown. Other faces, endings or oxygen contents can give very different values."], "substrate": {"formula": "NdOCl", "space_group": "P4/nmm", "lattice_lengths_A": [4.031, 4.031, 6.765], "face": "(001)", "cells_in_the_ending": 1, "outer_planes_before_relaxing": "Cl, Nd at 1.3 Å, O₂ at 2.5 Å", "on_the_relaxed_bare_face": "each element's outermost atom lies at a depth of 0.0 Å for Cl, 1.4 Å for Nd and 2.6 Å for O", "hse06_gap_eV": 5.94, "r2scan_rvv10_gap_without_spin_orbit_coupling_eV": 5.06, "spin_orbit_coupling_included": true, "bare_ionisation_energy_eV": 8.0, "bare_electron_affinity_eV": 2.06}, "film": {"formula": "YPt3", "space_group": "Pm-3m", "lattice_lengths_A": [4.088, 4.088, 4.088], "face": "(100)", "cells_in_the_ending": 1, "outer_planes_before_relaxing": "YPt, Pt₂ at 2.0 Å", "on_the_relaxed_bare_face": "each element's outermost atom lies at a depth of 0.0 Å for Y and 0.3 Å for Pt", "note": "The lattice lengths are the unstrained crystal's, and the bare levels the strained film's.", "bare_work_function_eV": 4.03}, "fit": "1 cell of YPt₃(100) on 1 of NdOCl(001), with [001] along [100], in 16.3 Å² and 30 atoms; the film is strained by −1.4% and −1.4% in the plane and +1.5% along its normal", "values": {"electron_barrier_eV": 2.06, "hole_barrier_eV": 3.87, "work_of_separation_J_per_m2": 0.87, "shortest_distance_across_A": 2.7, "interface_dipole_eV": -0.1}, "standard_errors": {}, "definitions": {"electron_barrier_eV": "The substrate's conduction edge less the Fermi level.", "hole_barrier_eV": "The Fermi level less the substrate's valence edge.", "work_of_separation_J_per_m2": "The energy to part the interface into two relaxed slabs, with the film still strained.", "shortest_distance_across_A": "The shortest distance between an atom of the substrate and one of the film.", "interface_dipole_eV": "How far joining raises the film's levels against the substrate's, from where a common vacuum level puts them."}, "search": ["the learned potential PET-MAD, with D3's dispersion, relaxed 32 placings of 2 pairs of endings, and has a work of separation of 1.01 J/m² for this one", "NdOCl ends, before relaxing and in one cell of its face, in Cl, Nd at 1.3 Å, O₂ at 2.5 Å", "YPt₃ ends, before relaxing and in one cell of its face, in YPt, Pt₂ at 2.0 Å", "the potential has no spin, and was given La in place of Nd"], "other_endings": ["in the same DFT with YPt₃ ending in Pt₂, YPt at 2.0 Å, which ranks 0.23 J/m² behind: electron barrier 2.51 eV, hole barrier 3.43 eV, dipole +0.78 eV and work of separation 0.65 J/m², with a bare work function of 5.35 eV for YPt₃ and Pt–Cl nearest across (its joined cell's furthest atom, of Pt, moved 0.18 Å)"], "bonding": "shortest distance across 2.70 Å (Y–Cl, the film's atom first); contacts within 1.17 times their covalent radii and 0.7 Å of both atoms' shortest: Y–Cl 6.2 per nm² at 2.70 Å", "structure": {"cell_A": [[4.031, 0.0, 0.0], [0.0, 4.031, 0.0], [0.0, 0.0, 46.08]], "symbols": "Cl Nd O O Nd Cl Cl Nd O O Nd Cl Cl Nd O O Nd Cl Pt Pt Y Pt Pt Pt Y Pt Pt Pt Y Pt", "substrate_atoms": 18, "positions_from_the_learned_potential_A": [[2.02, 0.0, 7.06], [0.0, 2.02, 8.49], [0.0, 0.0, 9.74], [2.02, 2.02, 9.74], [2.02, 0.0, 10.98], [0.0, 2.02, 12.37], [2.02, 0.0, 14.1], [0.0, 2.02, 15.43], [0.0, 0.0, 16.62], [2.02, 2.02, 16.62], [2.02, 0.0, 17.8], [0.0, 2.02, 19.13], [2.02, 0.0, 20.87], [0.0, 2.02, 22.24], [0.0, 0.0, 23.49], [2.02, 2.01, 23.49], [2.02, 0.0, 24.74], [0.0, 2.02, 25.92], [2.02, 2.05, 39.02], [0.0, 0.03, 39.02], [0.0, 2.05, 37.04], [2.02, 0.03, 37.01], [2.02, 2.05, 34.96], [0.0, 0.03, 34.96], [0.0, 2.05, 32.89], [2.02, 0.03, 32.92], [2.02, 2.05, 30.82], [0.0, 0.03, 30.82], [0.0, 2.04, 28.57], [2.02, 0.03, 28.87]], "relaxed_positions_A": [[2.02, 0.0, 7.06], [0.0, 2.02, 8.49], [0.0, 0.0, 9.74], [2.02, 2.02, 9.74], [2.02, 0.0, 10.98], [0.0, 2.02, 12.37], [2.02, 0.0, 14.1], [0.0, 2.02, 15.43], [0.0, 0.0, 16.62], [2.02, 2.02, 16.62], [2.02, 0.0, 17.8], [0.0, 2.02, 19.13], [2.02, 0.0, 20.87], [0.0, 2.02, 22.2], [0.0, 0.0, 23.39], [2.02, 2.02, 23.39], [2.02, 0.0, 24.58], [0.0, 2.02, 25.81], [2.02, 2.03, 38.95], [0.0, 0.02, 38.95], [0.0, 2.03, 36.97], [2.02, 0.02, 36.94], [2.02, 2.03, 34.89], [0.0, 0.02, 34.89], [0.0, 2.03, 32.82], [2.02, 0.02, 32.81], [2.02, 2.03, 30.76], [0.0, 0.02, 30.76], [0.0, 2.03, 28.51], [2.02, 0.01, 28.84]], "largest_force_eV_per_A": 0.032}, "run_times": ["structure search with the learned potential PET-MAD and D3 (30 atoms): 83 s on 16 vCPUs (Intel Xeon).", "r²SCAN+rVV10 potentials and edges of a bulk crystal in our DFT code (6 atoms): 5 s on 16 vCPUs (AMD EPYC).", "HSE06 band edges of a bulk crystal in our DFT code (6 atoms): 30 s on 16 vCPUs (Intel Xeon).", "r²SCAN+rVV10 relaxation of a slab in our DFT code, 5 runs (12 to 30 atoms): 22 to 194 s each on 16 vCPUs (AMD EPYC, Intel Xeon).", "r²SCAN+rVV10 single point of a slab in our DFT code, 5 runs (12 to 30 atoms): 9 to 48 s each on 16 vCPUs (AMD EPYC)."]}